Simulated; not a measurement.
{"material": "P6₃/mmc Ti₂AlC(0001) on I4/mmm Ba₄Sb₂O(001)", "family": "metals on semiconductors and insulators", "design": {"substrate": "Ba4Sb2O", "film": "Ti2AlC", "fit": 1}, "method": "One abrupt interface between two stoichiometric slabs in vacuum, at 0 K, with the film strained to the substrate. Indices are on the axes of each space group's standard setting. Each crystal was relaxed beforehand in r²SCAN+rVV10 in VASP. The learned potential PET-MAD ranked its faces and endings, and with D3 chose the arrangement, and but for magnetic metals and some other magnets set the film's thinning and inner displacements and each slab's far face, which DFT holds as they are. r²SCAN+rVV10 in our DFT code (PAW, 480 eV, dipole correction) relaxed up to 6 Å on each side of the interface, and the same atoms of each slab alone, for up to three pairs of endings. The values are those of the pair with the highest work of separation less the cost of its two cuts, which is the potential's less what the bare slabs gain in DFT. Band edges are those of the unstrained bulk crystals in HSE06, plus any spin–orbit shift from r²SCAN in VASP, lined up by the atoms' potentials in each slab's middle, and followed to the interface along any field there.", "check_against_measurements": {"summary": "The barriers were compared with published measurements on 249 pairs, whatever face was measured and with a pair's two barriers related by its measured gap, and were 0.45 eV off for electrons and 0.53 for holes (root mean square), with the largest misses on wide gaps. Their differences between two substrates under one metal beat predicting none, though for electrons only narrowly without the gaps of over 5 eV, but those between two metals on one substrate didn't: they were 0.44 eV off against 0.38, though 70% of those measured at 0.2 eV or more had the right sign. The works were compared with those of 62 pairs, mostly from liquid drops on ceramics or glass and then raised by 28% (the median by which the solid metals' calculated surface energies exceed their liquids' measured surface tensions), and were 0.76 J/m² too high on average, most of all on nitrides, SiC and diamond, and their differences were worse than predicting none (1.04 against 0.54 J/m²). The dipole is unchecked. Where two metals' barriers were calculated to differ by 0.65 eV or more, the measured difference was typically a third of that, so a ranking of metals is the calculation's, and may not hold in real contacts. The 25 electron barriers that were calculated at 0.6 eV or less, with 1.5 eV or more for holes, were 0.5 eV too low on average. About a fifth of the library was added after this comparison: most of its magnets, ordered alloys and semimetals, every crystal of over 24 atoms, and those with Pr, Nd or a noble gas. Eleven electron barriers with those metals, seven of them Cr's, were then 0.77 eV off, or 0.43 without Cr on BN, which was 2.2 eV too low. Three more were stopped unfinished.", "properties": {"electron barrier": {"bar": "missed, with an error in a change of substrate of 0.63 eV, against a bar of 0.40 and 1.31 for predicting no change", "least_change_taken_as_resolved": "0.65 eV"}, "hole barrier": {"bar": "missed, with an error in a change of substrate of 0.80 eV, against a bar of 0.40 and 1.71 for predicting no change", "least_change_taken_as_resolved": "0.8 eV"}}, "failed": {"a barrier's change between two metals on one substrate": "an error of 0.44 eV, against a bar of 0.40 and 0.38 for predicting no change", "work of separation": "an error in a change of 1.04 J/m², against a bar of 0.45 and 0.54 for predicting no change"}}, "known_limit": "Against measurements of liquid metals on crystals with a gap, this method's works of separation did worse than predicting no change. They are those of ideal, clean faces, and can be many times the measured ones, above all on diamond, SiC and nitrides. Our DFT code often warns that a k-mesh, which is shifted off Γ, lacks the crystal's symmetry. For 107 bulk crystals with that warning, the HSE06 gaps were within 0.1 eV of VASP's. Its effect on the slabs is untested.", "warnings": ["Nothing tests how far the two crystals would react in time, or whether this interface could be grown. Other faces, endings or oxygen contents can give very different values."], "caution": "Some of these results are doubtful; see the notes after them.", "substrate": {"formula": "Ba4Sb2O", "space_group": "I4/mmm", "lattice_lengths_A": [5.251, 5.251, 18.231], "face": "(001)", "cells_in_the_ending": 1, "outer_planes_before_relaxing": "Ba, Sb at 0.6 Å", "on_the_relaxed_bare_face": "each element's outermost atom lies at a depth of 0.0 Å for Ba, 0.5 Å for Sb and 2.6 Å for O", "hse06_gap_eV": 0.96, "r2scan_rvv10_gap_without_spin_orbit_coupling_eV": 0.91, "spin_orbit_coupling_included": true, "bare_ionisation_energy_eV": 3.44, "bare_electron_affinity_eV": 2.48}, "film": {"formula": "Ti2AlC", "space_group": "P6_3/mmc", "lattice_lengths_A": [3.052, 3.052, 13.682], "face": "(0001)", "cells_in_the_ending": 1, "outer_planes_before_relaxing": "Ti, C at 1.1 Å, Ti at 2.3 Å", "on_the_relaxed_bare_face": "each element's outermost atom lies at a depth of 0.0 Å for Ti, 1.1 Å for C and 4.5 Å for Al", "note": "The lattice lengths are the unstrained crystal's, and the bare levels the strained film's.", "bare_work_function_eV": 4.8}, "fit": "10 cells of Ti₂AlC(0001) on 3 of Ba₄Sb₂O(001), with [1-100] along [010], in 82.7 Å² and 143 atoms; the film is strained by +3.2% and −0.7% in the plane and −0.6% along its normal", "values": {"electron_barrier_eV": -0.15, "hole_barrier_eV": 1.11, "work_of_separation_J_per_m2": 1.4, "shortest_distance_across_A": 2.65, "interface_dipole_eV": 2.47}, "standard_errors": {"electron_barrier_eV": 0.2, "hole_barrier_eV": 0.2, "interface_dipole_eV": 0.2}, "definitions": {"electron_barrier_eV": "The substrate's conduction edge less the Fermi level.", "hole_barrier_eV": "The Fermi level less the substrate's valence edge.", "work_of_separation_J_per_m2": "The energy to part the interface into two relaxed slabs, with the film still strained.", "shortest_distance_across_A": "The shortest distance between an atom of the substrate and one of the film.", "interface_dipole_eV": "How far joining raises the film's levels against the substrate's, from where a common vacuum level puts them.", "standard_errors": "Rough allowances for tied endings, a field in a slab, charge in r²SCAN's bands or a semimetal's gap on the k-mesh. They aren't statistical, and leave out the method's own error."}, "search": ["the learned potential PET-MAD, with D3's dispersion, relaxed 32 placings of 2 pairs of endings, and has a work of separation of 1.66 J/m² for this one", "Ba₄Sb₂O ends, before relaxing and in one cell of its face, in Ba, Sb at 0.6 Å", "Ti₂AlC ends, before relaxing and in one cell of its face, in Ti, C at 1.1 Å, Ti at 2.3 Å"], "other_endings": ["in the same DFT with Ti₂AlC ending in Al, Ti at 2.3 Å, which ranks 0.83 J/m² behind: electron barrier 0.11 eV, hole barrier 0.85 eV, dipole +1.73 eV and work of separation 0.56 J/m², with a bare work function of 4.33 eV for Ti₂AlC and Al–Sb nearest across (its joined cell's furthest atom, of Ba, moved 0.30 Å)"], "bonding": "shortest distance across 2.65 Å (Ti–Ba, the film's atom first); contacts within 1.17 times their covalent radii and 0.7 Å of both atoms' shortest: Ti–Ba 4.8 per nm² at 2.65–3.49 Å, Ti–Sb 8.5 per nm² at 2.88–3.13 Å", "structure": {"cell_A": [[5.251, 0.0, 0.0], [0.0, 15.754, 0.0], [0.0, 0.0, 51.2]], "symbols": "Ba Sb Ba Ba O Sb Ba Ba Sb Ba Ba O Sb Ba Ba Sb Ba Ba O Sb Ba Ba Sb Ba Ba O Sb Ba Ba Sb Ba Ba O Sb Ba Ba Sb Ba Ba O Sb Ba Ba Sb Ba Ba O Sb Ba Ba Sb Ba Ba O Sb Ba Ba Sb Ba Ba O Sb Ba Al Ti C Ti Al Ti C Ti Al Ti C Ti Al Ti C Ti Al Ti C Ti Al Ti C Ti Al Ti C Ti Al Ti C Ti Al Ti C Ti Al Ti C Ti Al Ti C Ti Al Ti C Ti Al Ti C Ti Al Ti C Ti Al Ti C Ti Al Ti C Ti Al Ti C Ti Al Ti C Ti Al Ti C Ti Al Ti C Ti", "substrate_atoms": 63, "positions_from_the_learned_potential_A": [[5.25, 5.25, 6.66], [2.63, 2.63, 7.23], [2.62, 15.75, 9.64], [0.0, 2.63, 9.65], [0.01, 0.0, 9.3], [2.63, 2.63, 12.28], [0.0, 0.0, 12.88], [2.63, 2.63, 15.78], [5.25, 5.25, 16.38], [0.0, 2.63, 18.89], [2.63, 0.0, 18.89], [2.63, 2.63, 18.89], [0.0, 0.0, 21.4], [2.63, 2.63, 22.0], [5.25, 5.25, 24.9], [2.63, 2.63, 25.5], [2.64, 15.75, 27.87], [0.0, 2.63, 27.88], [0.01, 15.75, 27.88], [2.8, 2.6, 30.66], [0.02, 0.13, 30.57], [5.25, 10.51, 6.66], [2.63, 7.88, 7.23], [2.62, 5.25, 9.64], [0.0, 7.88, 9.65], [0.01, 5.25, 9.3], [2.63, 7.88, 12.28], [0.0, 5.25, 12.88], [2.63, 7.88, 15.78], [5.25, 10.5, 16.38], [0.0, 7.88, 18.89], [2.63, 5.25, 18.89], [2.63, 7.88, 18.89], [0.0, 5.25, 21.4], [2.63, 7.88, 22.0], [5.25, 10.5, 24.9], [2.63, 7.88, 25.5], [2.64, 5.27, 27.89], [0.01, 7.88, 28.03], [0.02, 5.25, 27.91], [2.59, 7.66, 30.79], [5.23, 5.06, 30.61], [5.25, 0.0, 6.66], [2.63, 13.13, 7.23], [2.62, 10.5, 9.64], [0.0, 13.13, 9.65], [0.01, 10.5, 9.3], [2.63, 13.13, 12.28], [0.0, 10.5, 12.88], [2.63, 13.13, 15.78], [5.25, 15.75, 16.38], [0.0, 13.13, 18.89], [2.63, 10.5, 18.89], [2.63, 13.13, 18.89], [0.0, 10.5, 21.4], [2.63, 13.13, 22.0], [5.25, 15.75, 24.9], [2.63, 13.13, 25.5], [2.57, 10.5, 27.98], [0.0, 13.12, 28.01], [5.21, 10.5, 28.03], [2.6, 13.36, 30.78], [4.89, 10.52, 30.8], [5.2, 2.66, 44.54], [4.34, 4.24, 42.32], [3.47, 2.66, 41.17], [5.22, 2.66, 40.03], [4.36, 4.24, 37.79], [5.22, 2.66, 35.55], [3.44, 2.66, 34.43], [4.31, 4.19, 33.33], [5.2, 5.82, 44.54], [4.34, 7.39, 42.32], [3.47, 5.81, 41.17], [5.22, 5.81, 40.03], [4.36, 7.39, 37.79], [5.22, 5.82, 35.53], [3.47, 5.83, 34.39], [4.32, 7.42, 33.28], [2.58, 4.24, 44.54], [1.71, 5.81, 42.32], [0.84, 4.24, 41.17], [2.6, 4.24, 40.03], [1.73, 5.82, 37.79], [2.57, 4.25, 35.55], [0.83, 4.26, 34.38], [1.73, 5.86, 33.29], [5.2, 8.97, 44.54], [4.34, 10.54, 42.32], [3.47, 8.97, 41.17], [5.22, 8.97, 40.03], [4.36, 10.54, 37.79], [5.24, 8.95, 35.58], [3.47, 8.95, 34.43], [4.37, 10.54, 33.44], [2.58, 7.39, 44.54], [1.71, 8.97, 42.32], [0.84, 7.39, 41.17], [2.6, 7.39, 40.03], [1.73, 8.97, 37.79], [2.59, 7.38, 35.56], [0.85, 7.4, 34.38], [1.73, 8.99, 33.3], [5.2, 12.12, 44.54], [4.34, 13.69, 42.32], [3.47, 12.12, 41.17], [5.22, 12.12, 40.03], [4.36, 13.69, 37.79], [5.24, 12.13, 35.57], [3.47, 12.12, 34.44], [4.32, 13.65, 33.28], [2.58, 10.54, 44.54], [1.71, 12.12, 42.32], [0.84, 10.54, 41.17], [2.6, 10.54, 40.03], [1.73, 12.12, 37.79], [2.61, 10.54, 35.59], [0.87, 10.54, 34.47], [1.72, 12.08, 33.29], [5.2, 15.27, 44.54], [4.34, 1.09, 42.32], [3.47, 15.27, 41.17], [5.22, 15.27, 40.03], [4.36, 1.09, 37.79], [5.22, 15.26, 35.53], [3.47, 15.25, 34.38], [4.3, 1.14, 33.32], [2.58, 13.69, 44.54], [1.71, 15.27, 42.32], [0.84, 13.69, 41.17], [2.6, 13.69, 40.03], [1.73, 15.27, 37.79], [2.59, 13.7, 35.56], [0.84, 13.68, 34.38], [1.73, 15.22, 33.29], [2.58, 1.09, 44.54], [1.71, 2.66, 42.32], [0.84, 1.09, 41.17], [2.6, 1.09, 40.03], [1.73, 2.67, 37.79], [2.57, 1.07, 35.54], [0.83, 1.07, 34.37], [1.67, 2.67, 33.29]], "relaxed_positions_A": [[5.25, 5.25, 6.66], [2.63, 2.63, 7.23], [2.62, 15.75, 9.64], [0.0, 2.63, 9.65], [0.01, 0.0, 9.3], [2.63, 2.63, 12.28], [0.0, 0.0, 12.88], [2.63, 2.63, 15.78], [5.25, 5.25, 16.38], [0.0, 2.63, 18.89], [2.63, 0.0, 18.89], [2.63, 2.63, 18.89], [0.0, 0.0, 21.4], [2.63, 2.63, 22.0], [5.25, 5.25, 24.9], [2.63, 2.63, 25.5], [2.6, 15.75, 27.88], [-0.04, 2.63, 27.78], [-0.01, 15.73, 27.69], [2.51, 2.62, 30.38], [-0.19, 0.36, 30.6], [5.25, 10.51, 6.66], [2.63, 7.88, 7.23], [2.62, 5.25, 9.64], [0.0, 7.88, 9.65], [0.01, 5.25, 9.3], [2.63, 7.88, 12.28], [0.0, 5.25, 12.88], [2.63, 7.88, 15.78], [5.25, 10.5, 16.38], [0.0, 7.88, 18.89], [2.63, 5.25, 18.89], [2.63, 7.88, 18.89], [0.0, 5.25, 21.4], [2.63, 7.88, 22.0], [5.25, 10.5, 24.9], [2.63, 7.88, 25.5], [2.59, 5.26, 27.9], [-0.03, 7.85, 28.06], [-0.01, 5.28, 27.7], [2.58, 7.6, 30.8], [5.05, 4.89, 30.63], [5.25, 0.0, 6.66], [2.63, 13.13, 7.23], [2.62, 10.5, 9.64], [0.0, 13.13, 9.65], [0.01, 10.5, 9.3], [2.63, 13.13, 12.28], [0.0, 10.5, 12.88], [2.63, 13.13, 15.78], [5.25, 15.75, 16.38], [0.0, 13.13, 18.89], [2.63, 10.5, 18.89], [2.63, 13.13, 18.89], [0.0, 10.5, 21.4], [2.63, 13.13, 22.0], [5.25, 15.75, 24.9], [2.63, 13.13, 25.5], [2.57, 10.5, 27.96], [-0.03, 13.16, 28.05], [5.21, 10.51, 27.88], [2.59, 13.45, 30.8], [4.9, 10.53, 30.73], [5.46, 2.67, 44.51], [4.59, 4.24, 42.29], [3.72, 2.67, 41.14], [5.48, 2.67, 40.0], [4.61, 4.24, 37.76], [5.47, 2.67, 35.49], [3.69, 2.67, 34.32], [4.6, 4.27, 33.3], [5.46, 5.82, 44.51], [4.59, 7.39, 42.29], [3.72, 5.82, 41.14], [5.48, 5.82, 40.0], [4.61, 7.39, 37.76], [5.46, 5.83, 35.51], [3.7, 5.85, 34.34], [4.56, 7.41, 33.21], [2.83, 4.24, 44.51], [1.97, 5.82, 42.29], [1.1, 4.24, 41.14], [2.85, 4.24, 40.0], [1.99, 5.82, 37.76], [2.83, 4.25, 35.49], [1.09, 4.26, 34.35], [1.94, 5.85, 33.23], [5.46, 8.97, 44.51], [4.59, 10.54, 42.29], [3.72, 8.97, 41.14], [5.48, 8.97, 40.0], [4.61, 10.55, 37.76], [5.46, 8.95, 35.53], [3.7, 8.96, 34.37], [4.6, 10.54, 33.36], [2.83, 7.39, 44.51], [1.97, 8.97, 42.29], [1.1, 7.39, 41.14], [2.85, 7.39, 40.0], [1.99, 8.97, 37.76], [2.83, 7.4, 35.5], [1.08, 7.41, 34.33], [1.94, 9.02, 33.25], [5.46, 12.12, 44.51], [4.59, 13.69, 42.29], [3.72, 12.12, 41.14], [5.48, 12.12, 40.0], [4.61, 13.7, 37.76], [5.46, 12.14, 35.53], [3.7, 12.13, 34.37], [4.56, 13.68, 33.21], [2.83, 10.54, 44.51], [1.97, 12.12, 42.29], [1.1, 10.54, 41.14], [2.85, 10.54, 40.0], [1.99, 12.12, 37.76], [2.83, 10.54, 35.54], [1.09, 10.54, 34.43], [1.94, 12.07, 33.25], [5.46, 15.27, 44.51], [4.59, 1.09, 42.29], [3.72, 15.27, 41.14], [5.48, 15.27, 40.0], [4.61, 1.09, 37.76], [5.46, 15.26, 35.5], [3.7, 15.25, 34.34], [4.59, 1.07, 33.29], [2.83, 13.69, 44.51], [1.97, 15.27, 42.29], [1.1, 13.69, 41.14], [2.85, 13.69, 40.0], [1.99, 15.27, 37.76], [2.83, 13.7, 35.49], [1.08, 13.68, 34.32], [1.94, 15.23, 33.22], [2.83, 1.09, 44.51], [1.97, 2.67, 42.29], [1.1, 1.09, 41.14], [2.85, 1.09, 40.0], [1.99, 2.67, 37.76], [2.83, 1.09, 35.49], [1.09, 1.08, 34.34], [1.92, 2.67, 33.2]], "largest_force_eV_per_A": 0.046}, "notes_on_the_results": {"warnings": ["The Fermi level has reached r²SCAN's own conduction band, whose carriers hold it back, so the barriers are less sure. The edges are read just behind the relaxed atoms.", "A negative barrier's size isn't reliable, since the edges were corrected after the charge had settled, and the k-mesh misses the band's extremum. It means that there is little or no barrier, and that the other is about the gap."]}, "run_times": ["structure search with the learned potential PET-MAD and D3 (143 atoms): 160 s on 16 vCPUs (AMD EPYC).", "r²SCAN+rVV10 potentials and edges of a bulk crystal in our DFT code (7 atoms): 7 s on 16 vCPUs (AMD EPYC).", "HSE06 band edges of a bulk crystal in our DFT code (7 atoms): 7 s on 16 vCPUs (AMD EPYC).", "r²SCAN+rVV10 relaxation of a slab in our DFT code, 5 runs (63 to 143 atoms): 89 to 2,125 s each on 16 vCPUs (AMD EPYC, Intel Xeon).", "r²SCAN+rVV10 single point of a slab in our DFT code, 5 runs (63 to 143 atoms): 45 to 264 s each on 16 vCPUs (AMD EPYC)."]}